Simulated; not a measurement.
{"formula": "Zr2ZnGa3", "space_group": "R-3m", "property": "Bader charges", "method": {"name": "r²SCAN, with Bader's analysis of the density", "program": "our DFT code", "known_error": "In our tests on over 100 crystals, our DFT code's and VASP's mean charges of an element differed by 0.01 e in the median, and by about 0.3 e at most, in perchlorates, where our DFT code's match a calculation with all the electrons."}, "notes": ["A Bader charge is not an oxidation state: in a salt it's usually smaller, and in an alloy it also counts how the atoms share the space.", "Our own script averages the atoms' charges, and gives any maximum of the density on a bond between two like atoms of a non-metal or metalloid to those atoms.", "Electrons between the atoms, as in an electride, count as an atom's unless the density has a maximum there."], "caution": "The crystal's structure or ground state is in some doubt; see the notes after the results.", "structure": {"cell": {"a": 5.258, "c": 12.646}, "sites": [["Zr", "6c", 0, 0, 0.3752], ["Zn", "3a", 0, 0, 0], ["Ga", "9d", 0.5, 0, 0.5]], "relaxed_in": "r²SCAN", "starting_structure": "a guess, made by putting other elements into another crystal's structure, and relaxing or resizing it with learned potentials"}, "values": {"mean_charges_e": {"Zr": 1.07, "Zn": -0.41, "Ga": -0.58}, "mean_basin_volumes_Å3": {"Zr": 16.8, "Zn": 15.4, "Ga": 17.4}}, "ground_state": {"method": "r²SCAN", "program": "our DFT code", "energy_above_hull_meV_per_atom": 53, "magnetic_order": "ferromagnetic", "kind_of_order_is_decided_in_this_method": false}, "notes_on_the_results": {"notes": ["The remaining notes are on the crystal's structure and ground state.", "The magnetic order is undecided, since the lowest states are too close to rank with confidence. DFT often gives a metal weak moments that the real one lacks, so this one's may not be real."]}, "run_times": {"this_property": ["Our DFT code, r²SCAN single point with Bader charges (6 atoms, 1,024 k-points, spin-polarised): 54 s on 4 vCPUs (AMD EPYC)."]}}